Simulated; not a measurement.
{"formula": "Ra2Sr2Sb2O", "space_group": "I4/mmm", "property": "Bader charges", "method": {"name": "r²SCAN+rVV10, with Bader's analysis of the density", "program": "our DFT code", "known_error": "In our tests on over 100 crystals, our DFT code's and VASP's mean charges of an element differed by 0.01 e in the median, and by about 0.3 e at most, in perchlorates, where our DFT code's match a calculation with all the electrons."}, "notes": ["A Bader charge is not an oxidation state: in a salt it's usually smaller, and in an alloy it also counts how the atoms share the space.", "Our own script averages the atoms' charges, and gives any maximum of the density on a bond between two like atoms of a non-metal or metalloid to those atoms.", "The values leave out spin–orbit coupling.", "The remaining notes are on the crystal's structure and ground state.", "Nearly all the compounds of Ra from which the hull is built are copies of like elements' compounds, so a missing competing phase is likelier than usual.", "Without spin–orbit coupling, a narrow gap in r²SCAN+rVV10 of a compound of Sb, Te, Hg or Tl can be too wide as well as too narrow.", "With spin–orbit coupling a gap in r²SCAN+rVV10 is usually too narrow, so it needn't be nearer the real one than the gap without."], "values": {"mean_charges_e": {"Ra": 1.33, "Sr": 1.41, "Sb": -1.97, "O": -1.54}, "mean_basin_volumes_Å3": {"Ra": 35.3, "Sr": 19.4, "Sb": 55.9, "O": 18.0}}, "structure": {"cell": {"a": 5.118, "c": 18.27}, "sites": [["Ra", "4e", 0, 0, 0.1677], ["Sr", "4c", 0, 0.5, 0], ["Sb", "4e", 0, 0, 0.3711], ["O", "2a", 0, 0, 0]], "relaxed_in": "r²SCAN+rVV10", "starting_structure": "a guess, made by putting other elements into another crystal's structure, with its cell estimated from like compounds, by learned potentials and a fit to DFT's volumes"}, "ground_state": {"method": "r²SCAN+rVV10", "program": "our DFT code", "energy_above_hull_meV_per_atom": 0, "magnetic_order": "none"}, "run_times": {"this_property": ["Our DFT code, r²SCAN+rVV10 single point with Bader charges (7 atoms, 200 k-points): 39 s on 4 vCPUs (Intel Xeon)."]}}